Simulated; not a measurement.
{"title": "H dissolved in V, between its sites and at its vacancies", "series": ["H in elemental metals, at vacancies", "H in elemental metals, between the sites", "Light impurities in V, at vacancies", "Light impurities in V, between the sites"], "method": "Plane-wave PAW DFT in VASP 6.6.1, in a neutral periodic cell of the ideal crystal, of fixed size, with no spin–orbit coupling. The supercells have no spin, though PBEsol tested the guest's main structures for a moment. The learned potentials PET-OMat-S 1.0 and PET-MAD-S 1.6 proposed structures and shaped the optimiser's steps, and give none of the values. r²SCAN relaxed them with quicker settings: a coarse 2×2×2 k-mesh, a smearing of 0.2 eV, a cutoff of 400 eV, and softer PAW datasets, some with fewer semicore shells. Those also gave the guest's force constants, by central differences with the host held still. Its final energies are single points at 500 eV, with the recommended or harder datasets, on a 5×5×5 mesh in the coarse mesh's density (Harris's energy), extrapolated from a smearing of 0.1 eV to none. For those each structure was given any symmetry that it had within 0.1 Å, and stretched to those datasets' lattice, which was relaxed at 800 eV. r²SCAN+rVV10, PBEsol and RPBE gave single points at those structures on the coarse mesh, stretched to each one's own lattice (for r²SCAN+rVV10 only to first order, by the pressure), and take r²SCAN's correction for the mesh and its force constants. Each relaxed its own gases and elements.", "search": "Each potential relaxed the guest from starts all over the crystal and within 2.8 Å of each vacancy, and shook the lowest forms. r²SCAN screened the unlike low ones by single points, and relaxed the likeliest. A lower form can be missed, and the guest meets no other defect or guest. Twenty random cases were searched again, harder and from another seed but with the same potentials. They gave no lower interstitial, and one trap that was 0.04 eV lower. ", "definitions": "A solution energy is that of putting one guest atom in the crystal, in the lowest form found, and is positive where that costs energy. It's static unless it has the zero-point energies, of the guest and the gas alone. At a vacancy the guest may take the empty site or lie beside it, and the removed atom joins the host. A binding energy is that gained when an interstitial guest meets a vacancy that is already there. A solubility is the guests per host atom in equilibrium with 1 bar of each named gas, for an ideal gas and guests that don't meet. Above about −2 it only says how far the guest's activity must fall for the solution to be dilute, and any compound that the guest forms with the host would cap it. Values at a temperature count the guest's own harmonic vibrations and its equivalent places, but not the host's vibrations, expansion, melting or changes of phase, which can be worth a decade or two. A relaxation volume is the defect's swelling of the crystal at a fixed shape: the rise in the cell's pressure times its volume, over the bulk modulus for an even scaling of the perfect crystal. A free crystal's can differ much where the crystal is anisotropic or its atoms shift under pressure, and a small one even in sign. The strain energy is roughly what the even swelling would release, and hasn't been taken off.", "known_errors": "The main method was set against measurements of hydrogen in metals: 12 heats of solution were off by 24% on average (0.11 eV, at worst 0.29, and 4 too high), and their changes between hosts by 29%, with the right sign in 52 of the 53 large ones; 4 solubilities were off by 0.6 decades on average (at worst 0.8, and 1 too high); 6 vacancies' binding or dissociation energies were off by 10% on average (0.07 eV, at worst 0.13, and 4 too high), and their changes between hosts by 17%, with the right sign in 13 of the 13 large ones. That met our marks for the heats of solution, solubilities and vacancies' binding or dissociation energies. Any other quantity here is unchecked. In tests, a still finer mesh moved solution and binding energies by up to 0.07 eV (6%) in eight cases, harder datasets at 600 eV by up to 0.04 eV (1%) in six, and a self-consistent density moved five solution energies by up to 0.03 eV (1%). Seventeen metals' vacancies were within 3% of a second program's. The fine mesh's own correction can be 0.6 eV (20 to 60%), so the other methods, which borrow it, aren't wholly independent. The cell's size wasn't tested. Relaxation volumes come from the coarse mesh, and were up to 12% off for five interstitials, and probably about 20% for copper's vacancy, though one doubtful test gave 50%.", "doubts": ["In tests with spin in another program, r²SCAN gave this crystal moments, alone or around a vacancy, which are probably an error of that functional. These runs leave them out."], "host": {"name": "V", "structure": "body-centred cubic", "space_group": "Im-3m (229)", "r²SCAN lattice constants, Å": [2.986, 2.986, 2.986], "r²SCAN bulk modulus, under a uniform stretch with no relaxation, GPa": 194, "supercell": "108 sites, about 13 Å or more from their images"}, "forms": {"as an interstitial": {"solution energy, eV": {"from H₂ gas": {"static": {"r²SCAN": -0.46, "r²SCAN+rVV10": -0.5, "PBEsol": -0.51, "RPBE": -0.24}, "with zero-point energies": {"r²SCAN": -0.35, "r²SCAN+rVV10": -0.38, "PBEsol": -0.39, "RPBE": -0.12}}}, "agreement": "r²SCAN, r²SCAN+rVV10, PBEsol and RPBE put the static solution energy from H₂ gas from -0.51 to -0.24 eV, a spread of 59% of r²SCAN's value.", "log₁₀ of the solubility in this form": {"under H₂": {"100 °C": {"r²SCAN": 2.6, "r²SCAN+rVV10": 3.1, "PBEsol": 3.2, "RPBE": -0.5}, "400 °C": {"r²SCAN": 0.2, "r²SCAN+rVV10": 0.4, "PBEsol": 0.5, "RPBE": -1.5}, "800 °C": {"r²SCAN": -1.0, "r²SCAN+rVV10": -0.8, "PBEsol": -0.8, "RPBE": -2.1}}}, "r²SCAN's lowest form": {"form": "The guest lies 1.67 Å from the nearest site, which is one of V.", "guest's nearest atoms' distances, Å": {"V": [1.76, 1.76, 1.76, 1.76]}, "guest's Bader charge, e": -0.73, "guest's Bader volume, Å³": 4.4, "quanta of the guest's vibrations, meV": [127, 191, 191], "relaxation volume, Å³": 2.6, "strain energy of the fixed cell, eV": 0.0, "atoms around the guest (x y z from it, Å)": "V 0.00 -1.57 -0.79; V -1.57 0.00 0.79; V 0.00 1.57 -0.79; V 1.57 0.00 0.79; V 1.51 0.00 -2.27; V 0.00 -1.51 2.27; V 0.00 1.51 2.27; V -1.51 0.00 -2.27; V -3.00 1.49 -0.75; V 1.49 -3.00 0.75; V 3.00 -1.49 -0.75; V -1.49 3.00 0.75; V 3.00 1.49 -0.75; V 1.49 3.00 0.75; V -3.00 -1.49 -0.75; V -1.49 -3.00 0.75"}}, "at a vacancy": {"lone vacancy's formation energy, eV": {"r²SCAN": 2.6, "r²SCAN+rVV10": 2.69, "PBEsol": 2.57, "RPBE": 2.38}, "solution energy, with the making of the vacancy, eV": {"from H₂ gas": {"static": {"r²SCAN": 1.81, "r²SCAN+rVV10": 1.86, "PBEsol": 1.68, "RPBE": 1.81}, "with zero-point energies": {"r²SCAN": 1.86, "r²SCAN+rVV10": 1.91, "PBEsol": 1.74, "RPBE": 1.87}}}, "binding energy, eV": {"static": {"r²SCAN": 0.33, "r²SCAN+rVV10": 0.34, "PBEsol": 0.38, "RPBE": 0.33}, "with zero-point energies": {"r²SCAN": 0.39, "r²SCAN+rVV10": 0.41, "PBEsol": 0.45, "RPBE": 0.4}}, "agreement": "r²SCAN, r²SCAN+rVV10, PBEsol and RPBE put the static binding energy from 0.33 to 0.38 eV, a spread of 15% of r²SCAN's value.", "log₁₀ of the vacancies per host atom that would trap half of the guests": {"100 °C": {"r²SCAN": -5.3, "r²SCAN+rVV10": -5.5, "PBEsol": -6.1, "RPBE": -5.4}, "400 °C": {"r²SCAN": -3.1, "r²SCAN+rVV10": -3.2, "PBEsol": -3.5, "RPBE": -3.1}, "800 °C": {"r²SCAN": -2.0, "r²SCAN+rVV10": -2.1, "PBEsol": -2.3, "RPBE": -2.0}}, "log₁₀ of the solubility in this form, with vacancies in equilibrium": {"under H₂": {"100 °C": {"r²SCAN": -27.2, "r²SCAN+rVV10": -27.8, "PBEsol": -25.5, "RPBE": -27.2}, "400 °C": {"r²SCAN": -16.2, "r²SCAN+rVV10": -16.6, "PBEsol": -15.3, "RPBE": -16.3}, "800 °C": {"r²SCAN": -11.2, "r²SCAN+rVV10": -11.4, "PBEsol": -10.6, "RPBE": -11.2}}}, "in r²SCAN": {"form": "The guest lies 1.29 Å from the nearest site, which is one of V. Site with no atom of its own within 0.7 Å: V (1.3 Å from the guest).", "guest's nearest atoms' distances, Å": {"V": [1.79, 2.03, 2.03, 2.03, 2.03]}, "guest's Bader charge, e": -0.61, "guest's Bader volume, Å³": 5.4, "quanta of the guest's vibrations, meV": [101, 101, 171], "relaxation volume, Å³": -4.7, "strain energy of the fixed cell, eV": 0.01, "atoms around the guest (x y z from it, Å)": "V 0.00 1.79 0.00; V 1.43 0.13 -1.43; V -1.43 0.13 1.43; V 1.43 0.13 1.43; V -1.43 0.13 -1.43; V 3.08 -1.29 0.00; V 0.00 -1.29 3.08; V 0.00 -1.29 -3.08; V -3.08 -1.29 0.00; V 1.42 -2.71 1.42; V -1.42 -2.71 -1.42; V 1.42 -2.71 -1.42; V -1.42 -2.71 1.42; V -2.97 1.68 0.00; V 0.00 1.68 -2.97; V 0.00 1.68 2.97; V 2.97 1.68 0.00"}}}, "run_times": ["a perfect crystal, relaxed in r²SCAN in VASP, 3 runs (1 atoms): 53 to 103 s each on 32 vCPUs (AMD EPYC, Intel Xeon).", "a perfect crystal, relaxed in PBEsol in VASP, 2 runs (1 atoms): 34 to 40 s each on 32 vCPUs (AMD EPYC, Intel Xeon).", "a perfect crystal, relaxed in RPBE in VASP, 2 runs (1 atoms): 36 to 37 s each on 32 vCPUs (Intel Xeon).", "a perfect crystal, relaxed in r²SCAN+rVV10 in VASP, 2 runs (1 atoms): 78 to 111 s each on 32 vCPUs (AMD EPYC).", "a reference gas, relaxed in r²SCAN in VASP, with its vibrations (2 atoms): 197 s on 16 vCPUs (AMD EPYC).", "a reference gas, relaxed in PBEsol in VASP, with its vibrations (2 atoms): 195 s on 16 vCPUs (AMD EPYC).", "a reference gas, relaxed in RPBE in VASP, with its vibrations (2 atoms): 90 s on 16 vCPUs (AMD EPYC).", "a reference gas, relaxed in r²SCAN+rVV10 in VASP, with its vibrations (2 atoms): 550 s on 16 vCPUs (AMD EPYC).", "single points in r²SCAN and r²SCAN+rVV10 in VASP, with Bader charges by critic2, and r²SCAN's levels on the fine mesh, 5 runs (107 to 109 atoms): 4,660 to 7,181 s each on 32 vCPUs (AMD EPYC).", "a PBEsol single point in VASP, on the coarse mesh, 5 runs (107 to 109 atoms): 1,261 to 1,810 s each on 16 vCPUs (AMD EPYC).", "a RPBE single point in VASP, on the coarse mesh, 5 runs (107 to 109 atoms): 1,158 to 1,856 s each on 16 vCPUs (Intel Xeon).", "a search for forms and paths with the learned potential PET-OMat-S 1.0, which only proposes structures (109 atoms): 396 s on 8 vCPUs (AMD EPYC).", "a search for forms and paths with the learned potential PET-MAD-S 1.6, which only proposes structures (109 atoms): 963 s on 8 vCPUs (AMD EPYC).", "the choice of the next runs, with any further paths from the learned potential PET-OMat-S 1.0, 4 runs: 2 to 3 s each on 4 vCPUs (AMD EPYC).", "a r²SCAN single point in VASP, to screen a proposed structure, 8 runs (108 to 109 atoms): 885 to 2,395 s each on 16 vCPUs (AMD EPYC, Intel Xeon).", "a r²SCAN relaxation in VASP, with the guest's force constants, 3 runs (108 to 109 atoms): 2,644 to 9,204 s each on 32 vCPUs (AMD EPYC).", "a r²SCAN search for a saddle in VASP, with the guest's force constants and a descent to its ends, 2 runs (109 atoms): 4,986 to 8,367 s each on 32 vCPUs (AMD EPYC).", "PBEsol single points in VASP, with and without spin, 3 runs (108 to 109 atoms): 3,407 to 3,692 s each on 16 vCPUs (AMD EPYC, Intel Xeon).", "a search for single sites' forms with the learned potential PET-MAD-S 1.6, which only proposes structures (107 atoms): 223 s on 4 vCPUs (AMD EPYC).", "a search for single sites' forms with the learned potential PET-OMat-S 1.0, which only proposes structures (107 atoms): 141 s on 4 vCPUs (AMD EPYC).", "a r²SCAN relaxation in VASP (107 atoms): 2,566 s on 32 vCPUs (AMD EPYC).", "a search for the guest's forms at a vacancy with the learned potential PET-OMat-S 1.0, which only proposes structures (108 atoms): 128 s on 8 vCPUs (AMD EPYC).", "a search for the guest's forms at a vacancy with the learned potential PET-MAD-S 1.6, which only proposes structures (108 atoms): 185 s on 8 vCPUs (AMD EPYC)."]}